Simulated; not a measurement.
{"formula": "Li3CaFeN3", "space_group": "R-3", "property": "magnetic ground state among collinear orders", "method": {"name": "r²SCAN", "program": "dft", "known_error": "On metals of V to Ni other than oxides and halides in our tests, it told rightly whether a magnet has a net moment or is an antiferromagnet in 82 of 96, made strong magnets' net moments 14% too large on average, and gave moments to 13 of 22 that have no magnetic order. Its competing phases and elements may have used any of our builds. Put on one zero, their energies agreed within 0.13 meV per atom in nine of ten, but about one magnetic run in fifty ended in another state."}, "notes": ["The moments are spins alone, and a site's is that within a sphere whose radius is about 0.4 of its atom's shortest bond.", "The polarisation is averaged over about 0.1 eV.", "r²SCAN can give a metal moments that are too large, or that the real one lacks, and can choose the wrong order."], "caution": "Some of these results are doubtful; see the notes after them.", "structure": {"cell": {"a": 5.702, "c": 18.469}, "sites": [["Li", "18f", 0.0232, 0.3912, 0.3704], ["Ca", "6c", 0, 0, 0.1626], ["Fe", "6c", 0, 0, 0.4326], ["N", "18f", 0.0059, 0.3048, 0.5872]], "relaxed_in": "r²SCAN", "starting_structure": "a guess, made by putting other elements into a known structure and scaling its cell"}, "values": {"magnetic_order": "ferromagnetic", "kind_of_order_is_decided_in_this_method": true, "net_moment_μB_per_formula_unit": 3.0, "magnetisation_T": 0.4, "site_moments_μB": {"Ca": 0.04, "Fe": 2.16, "N": 0.09}, "spin_polarisation_at_fermi_level_percent": 100, "whole_band_gap_of_the_insulating_spin_eV": 2.29, "list_of_orders": [{"order": "parallel spins", "energy_meV_per_magnetic_atom": 0}, {"order": "spins opposed in none of the Fe–Fe pairs at 2.49 Å and all at 4.93 Å", "energy_meV_per_magnetic_atom": 7.1}, {"order": "spins opposed in none of the Fe–Fe pairs at 2.49 Å and 1/6 at 4.93 Å", "energy_meV_per_magnetic_atom": 14.3}, {"order": "spins opposed in none of the Fe–Fe pairs at 2.49 Å and 1/3 at 4.93 Å", "energy_meV_per_magnetic_atom": 42}, {"order": "spins opposed in all of the Fe–Fe pairs at 2.49 Å and all at 4.93 Å", "energy_meV_per_magnetic_atom": 215}]}, "ground_state": {"method": "r²SCAN", "program": "dft", "energy_above_hull_meV_per_atom": 0}, "notes_on_the_results": {"notes": ["By their coarse meshes of k-points, the list's energies can be several meV off.", "This is the lowest state found from 15 collinear starts. The list's distances and energies, per Fe, are from rougher runs with fewer k-points, on the structure relaxed from parallel spins. With the full k-points, and relaxed only where that promised a gain, the best other state lies 6.6 meV per Fe higher. The list leaves out further states, from +43 up.", "It is a half-metal, with its gap in the minority spin.", "Without a U, r²SCAN may turn an insulating nitride with moments into a metal: in our tests HSE06 opened a gap of over 0.3 eV in 12 of 40 such metals."]}}